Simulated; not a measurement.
{"material": "Pmn2₁ Ag₃PS₄(100) on P-4m2 HgCdTe₂(001) [zincblende (100)]", "family": "junctions of semiconductors and insulators", "design": {"substrate": "HgCdTe2", "film": "Ag3PS4", "fit": 1}, "method": "One abrupt interface between two stoichiometric slabs in vacuum, at 0 K, with the film strained to the substrate. Indices are on the axes of each space group's standard setting. Each crystal was relaxed beforehand in r²SCAN+rVV10 in VASP. The learned potential PET-MAD ranked its faces and endings, and with D3 chose the arrangement, and but for magnetic metals and some other magnets set the film's thinning and inner displacements and each slab's far face, which DFT holds as they are. r²SCAN+rVV10 in our DFT code (PAW, 480 eV, dipole correction) relaxed up to 6 Å on each side of the interface, and the same atoms of each slab alone, for up to three pairs of endings. The values are those of the pair with the highest work of separation less the cost of its two cuts, which is the potential's less what the bare slabs gain in DFT. Band edges are those of the unstrained bulk crystals in HSE06, plus any spin–orbit shift from r²SCAN in VASP, lined up by the atoms' potentials in each slab's middle, and followed to the interface along any field there.", "check_against_measurements": {"summary": "The valence offsets were compared with published measurements on 103 pairs, whatever face was measured, and the conduction offsets on 40, many of them derived from measured gaps. They were 0.91 and 0.93 eV off (root mean square). Half of the valence offsets were within 0.38 eV, but 19 missed by over 1 eV, and the worst by 3.9 eV. Sorted afterwards, those with a face that is said to be made neutral by a partly filled plane, or with a warning of a field, did no better than predicting no change, and those with a gap of over 6 eV were about 1.2 eV off. The work and the dipole are unchecked. About a fifth of the library was added after this comparison: most of its magnets, ordered alloys and semimetals, every crystal of over 24 atoms, and those with Pr, Nd or a noble gas.", "properties": {"valence offset": {"bar": "missed, with a mean error in a change of 0.92 eV, against a bar of 0.35 and 1.76 for predicting no change", "least_change_taken_as_resolved": "0.95 eV"}, "conduction offset": {"bar": "missed, with a mean error in a change of 0.70 eV, against a bar of 0.35 and 1.42 for predicting no change", "least_change_taken_as_resolved": "0.95 eV"}}}, "warnings": ["Spin–orbit coupling may close or invert HgCdTe₂'s gap, which these edges don't allow for, so they may be out by a few tenths of an eV.", "Under this face, HgCdTe₂'s ordered cell has planes with unlike shares of Hg and Cd, where a random alloy's are alike. So its bare levels and the values belong to this ordering and ending, and needn't be the alloy's.", "HgCdTe₂ is a small ordered cell, which stands for a crystal whose mixed atoms are usually disordered. Its gap and band edges may differ from a random one's by a few tenths of an eV.", "Nothing tests how far the two crystals would react in time, or whether this interface could be grown. Other faces, endings or oxygen contents can give very different values."], "caution": "Some of these results are doubtful; see the notes after them.", "substrate": {"formula": "HgCdTe2", "space_group": "P-4m2", "lattice_lengths_A": [4.609, 4.609, 6.555], "face": "(001)", "cells_in_the_ending": 2, "outer_planes_before_relaxing": "Hg, Te₂ at 1.6 Å", "on_the_relaxed_bare_face": "each element's outermost atom lies at a depth of 0.0 Å for Hg, 0.1 Å for Te and 1.8 Å for Cd", "hse06_gap_eV": 0.43, "r2scan_rvv10_gap_without_spin_orbit_coupling_eV": 0.29, "spin_orbit_coupling_included": true, "bare_ionisation_energy_eV": 5.07, "bare_electron_affinity_eV": 4.64}, "film": {"formula": "Ag3PS4", "space_group": "Pmn2_1", "lattice_lengths_A": [7.557, 6.855, 6.489], "face": "(100)", "cells_in_the_ending": 1, "outer_planes_before_relaxing": "AgS, AgPS₂ at 1.7 Å", "on_the_relaxed_bare_face": "each element's outermost atom lies at a depth of 0.0 Å for S, 0.7 Å for Ag and 1.4 Å for P", "note": "The lattice lengths are the unstrained crystal's, and the bare levels the strained film's.", "hse06_gap_eV": 2.3, "r2scan_rvv10_gap_without_spin_orbit_coupling_eV": 1.55, "spin_orbit_coupling_included": true, "bare_ionisation_energy_eV": 6.3, "bare_electron_affinity_eV": 4.01}, "fit": "1 cell of Ag₃PS₄(100) on 2 of HgCdTe₂(001), with [010] along [110], in 42.5 Å² and 80 atoms; the film is strained by +0.4% and −4.9% in the plane and +3.6% along its normal", "values": {"valence_offset_eV": -0.53, "conduction_offset_eV": 1.34, "work_of_separation_J_per_m2": 0.52, "shortest_distance_across_A": 2.68, "interface_dipole_eV": 0.7, "alignment": "straddling (type I), with the lower conduction edge in HgCdTe₂ and the higher valence edge in HgCdTe₂"}, "standard_errors": {}, "definitions": {"valence_offset_eV": "The film's valence edge less the substrate's.", "conduction_offset_eV": "The film's conduction edge less the substrate's.", "work_of_separation_J_per_m2": "The energy to part the interface into two relaxed slabs, with the film still strained.", "shortest_distance_across_A": "The shortest distance between an atom of the substrate and one of the film.", "interface_dipole_eV": "How far joining raises the film's levels against the substrate's, from where a common vacuum level puts them."}, "search": ["the learned potential PET-MAD, with D3's dispersion, relaxed 32 placings, and has a work of separation of 0.50 J/m² for this one", "HgCdTe₂(001) is made neutral by a partly filled outer plane, and ends, before relaxing and in 2 cells of its face, in Hg, Te₂ at 1.6 Å", "Ag₃PS₄ ends, before relaxing and in one cell of its face, in AgS, AgPS₂ at 1.7 Å", "HgCdTe₂'s indices are on its ordered cell's axes, and its (001) is the (100) face of its parent zincblende"], "other_endings": [], "bonding": "shortest distance across 2.68 Å (S–Hg, the film's atom first); contacts within 1.17 times their covalent radii and 0.7 Å of both atoms' shortest: S–Hg 2.4 per nm² at 2.68 Å, Ag–Te 4.7 per nm² at 2.81–2.83 Å", "structure": {"cell_A": [[4.609, 4.609, 0.0], [-4.609, 4.609, 0.0], [0.0, 0.0, 64.0]], "symbols": "Hg Te Te Cd Cd Te Te Hg Hg Te Te Cd Cd Te Te Hg Hg Te Te Cd Cd Te Te Hg Hg Te Te Cd Cd Te Te Hg Ag S Ag P S S S Ag Ag S Ag P S S S Ag Ag S Ag P S S S Ag Ag S Ag P S S S Ag Ag S Ag P S S S Ag Ag S Ag P S S S Ag", "substrate_atoms": 32, "positions_from_the_learned_potential_A": [[0.0, 0.0, 7.7], [0.0, 6.58, 7.81], [-0.0, 2.63, 7.82], [-2.3, 6.91, 9.51], [2.3, 6.9, 9.52], [2.32, 4.6, 11.15], [-2.32, 4.6, 11.15], [0.0, 0.0, 12.8], [0.0, 4.61, 12.8], [-0.0, 6.91, 14.44], [0.0, 2.3, 14.44], [-2.3, 6.91, 16.07], [2.3, 6.91, 16.07], [2.3, 4.61, 17.7], [-2.3, 4.61, 17.7], [0.0, 0.0, 19.35], [0.0, 4.61, 19.35], [-0.0, 6.91, 21.0], [0.0, 2.3, 21.0], [-2.3, 6.91, 22.63], [2.3, 6.91, 22.63], [2.3, 4.61, 24.26], [-2.3, 4.61, 24.26], [0.0, 0.0, 25.91], [0.0, 4.61, 25.91], [-0.0, 6.9, 27.56], [0.04, 2.32, 27.54], [2.32, 2.4, 29.21], [2.35, 6.87, 29.12], [2.55, 4.66, 30.94], [-2.62, 4.59, 30.7], [-0.08, 4.76, 31.56], [1.99, 4.46, 55.78], [-0.81, 1.23, 56.3], [-2.17, 5.89, 53.99], [-1.07, 2.32, 54.61], [0.8, 3.18, 54.27], [-2.63, 3.62, 54.86], [3.36, 5.81, 52.85], [1.08, 4.87, 52.43], [-3.92, 4.15, 52.65], [-0.61, 6.62, 52.19], [-1.01, 2.4, 50.53], [-1.81, 6.37, 50.53], [-2.54, 4.45, 50.53], [1.37, 3.22, 50.53], [-0.68, 6.6, 48.82], [-4.16, 4.29, 48.68], [0.83, 4.66, 48.49], [3.12, 5.76, 48.32], [-1.94, 6.1, 46.61], [-1.28, 2.3, 46.61], [0.62, 3.06, 46.61], [-2.77, 3.69, 46.61], [3.12, 5.76, 44.91], [0.82, 4.66, 44.74], [-4.16, 4.29, 44.55], [-0.68, 6.6, 44.41], [-1.01, 2.4, 42.7], [-1.81, 6.37, 42.7], [-2.54, 4.45, 42.7], [1.37, 3.22, 42.7], [-0.68, 6.6, 40.99], [-4.16, 4.29, 40.85], [0.83, 4.66, 40.66], [3.12, 5.76, 40.49], [-2.3, 6.01, 39.1], [-1.31, 2.28, 38.77], [0.53, 3.18, 38.69], [-2.89, 3.58, 38.71], [3.17, 5.69, 37.08], [0.89, 4.71, 36.6], [0.38, 8.57, 36.57], [-1.0, 6.43, 36.82], [-0.86, 2.82, 35.35], [-1.82, 6.3, 34.94], [-2.71, 4.44, 34.67], [1.48, 3.21, 34.5], [-0.16, 6.39, 33.72], [0.08, 8.7, 32.72]], "relaxed_positions_A": [[0.0, 0.0, 7.7], [0.0, 6.58, 7.81], [-0.0, 2.63, 7.82], [-2.3, 6.91, 9.51], [2.3, 6.9, 9.52], [2.32, 4.6, 11.15], [-2.32, 4.6, 11.15], [0.0, 0.0, 12.8], [0.0, 4.61, 12.8], [0.0, 6.91, 14.44], [0.0, 2.3, 14.44], [-2.3, 6.91, 16.07], [2.3, 6.91, 16.07], [2.3, 4.61, 17.7], [-2.3, 4.61, 17.7], [0.0, 0.0, 19.35], [0.0, 4.61, 19.35], [0.0, 6.91, 21.0], [0.0, 2.3, 21.0], [-2.3, 6.91, 22.63], [2.3, 6.91, 22.63], [2.3, 4.61, 24.26], [-2.3, 4.61, 24.26], [0.0, 0.0, 25.91], [0.0, 4.61, 25.91], [-0.01, 6.9, 27.55], [0.04, 2.32, 27.54], [2.31, 2.4, 29.22], [2.34, 6.86, 29.12], [2.53, 4.66, 30.94], [-2.62, 4.58, 30.69], [-0.1, 4.77, 31.58], [1.98, 4.46, 55.78], [-0.82, 1.23, 56.29], [-2.19, 5.88, 53.99], [-1.08, 2.32, 54.6], [0.78, 3.18, 54.27], [-2.64, 3.61, 54.85], [3.35, 5.81, 52.85], [1.07, 4.86, 52.42], [-3.93, 4.14, 52.65], [-0.62, 6.62, 52.19], [-1.02, 2.39, 50.53], [-1.82, 6.36, 50.53], [-2.55, 4.45, 50.53], [1.36, 3.21, 50.53], [-0.69, 6.59, 48.82], [-4.17, 4.28, 48.68], [0.82, 4.66, 48.48], [3.11, 5.76, 48.31], [-1.95, 6.09, 46.61], [-1.29, 2.29, 46.61], [0.61, 3.05, 46.61], [-2.78, 3.69, 46.61], [3.1, 5.76, 44.91], [0.81, 4.66, 44.74], [-4.17, 4.29, 44.55], [-0.69, 6.6, 44.4], [-1.02, 2.39, 42.7], [-1.82, 6.36, 42.7], [-2.55, 4.45, 42.7], [1.36, 3.21, 42.7], [-0.69, 6.59, 40.99], [-4.17, 4.28, 40.85], [0.82, 4.66, 40.66], [3.11, 5.76, 40.48], [-2.28, 6.02, 39.07], [-1.31, 2.28, 38.76], [0.53, 3.17, 38.69], [-2.88, 3.58, 38.72], [3.17, 5.69, 37.08], [0.89, 4.71, 36.6], [0.39, 8.59, 36.58], [-0.98, 6.44, 36.82], [-0.86, 2.83, 35.34], [-1.81, 6.29, 34.94], [-2.71, 4.44, 34.66], [1.49, 3.21, 34.5], [-0.14, 6.38, 33.72], [0.08, 8.69, 32.69]], "largest_force_eV_per_A": 0.018}, "notes_on_the_results": {"warnings": ["HgCdTe₂'s bare levels, and so the dipole, are those of its partly filled plane, and may be far from a real surface's. So may the line-up, where the crystals hardly bond.", "Alone, the slab of HgCdTe₂ has rearranged, moving an atom of Hg by 1.5 Å. Its bare levels are that slab's, and the work is measured against it.", "Alone, the slab of Ag₃PS₄ has rearranged, moving an atom of Ag by 1.6 Å. Its bare levels are that slab's, and the work is measured against it.", "In the joined cell, through much of the slab of Ag₃PS₄, some distances between neighbours have changed by about 0.4 Å beyond any strain, so it may no longer have the structure that is named."]}, "run_times": ["structure search with the learned potential PET-MAD and D3 (80 atoms): 182 s on 16 vCPUs (AMD EPYC).", "r²SCAN+rVV10 potentials and edges of a bulk crystal in our DFT code, 2 runs (4 to 16 atoms): 4 to 18 s each on 16 vCPUs (AMD EPYC, Intel Xeon).", "HSE06 band edges of a bulk crystal in our DFT code, 2 runs (4 to 16 atoms): 8 s each on 16 vCPUs (AMD EPYC).", "r²SCAN+rVV10 relaxation of a slab in our DFT code, 3 runs (32 to 80 atoms): 54 to 256 s each on 16 vCPUs (Intel Xeon).", "r²SCAN+rVV10 single point of a slab in our DFT code, 3 runs (32 to 80 atoms): 37 to 122 s each on 16 vCPUs (AMD EPYC)."]}